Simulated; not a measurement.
{"property": "nucleation of a metal on a surface: a small cluster, flat against heaped", "metal": "Cu", "atoms": 2, "substrate": "bare RuO₂(110)", "series": ["Cu clusters on bare RuO₂(110), by the number of atoms", "Clusters of 2 atoms on bare RuO₂(110), by the metal", "Clusters of 2 Cu atoms, by the substrate"], "slab": "The slab was cut from the bulk crystal, with 3 trilayers. The lowest is held at the bulk's places. Its cell has 108 atoms. This slab's lowest state is magnetic in r²SCAN+rVV10, and more weakly so in RPBE, which wasn't checked against a measurement.", "method": "Plane-wave PAW DFT, with a dipole correction, a 3×3 k-mesh and 0.15 eV of Gaussian smearing, from which the energies are extrapolated to none. PBEsol (cutoff 510 eV) chose the structures. r²SCAN+rVV10 (570 eV) and RPBE (510 eV) relaxed those again wherever they give a value, with no wider search. All are on r²SCAN+rVV10's lattice. In the DFT code each final energy had a search for lower electronic states with collinear spins, which doesn't try every magnetic order. There is no spin–orbit, zero-point or thermal term, and no vibrations were calculated. The free atom is in each method's lowest state, which needn't be the real atom's.", "search": "The learned potentials PET-MAD-S v1.6.0 and PET-OMat-S v1.0.0 (with D3) and a third one relaxed 350 random, grown and altered starts, and any that split or came within 4.3 Å of its periodic image was dropped. PBEsol at 450 eV on a 2×2 k-mesh shifted off Γ began to relax 11 of their low structures, and went on with 4, of which 2 had the full settings. A potential also chose some of the relaxations' steps, but every structure here ends on DFT's own forces (at most 0.06 eV/Å, or 0.08 in the other relaxed methods). In r²SCAN+rVV10 and RPBE the lone adatom is a lower one, at another site or spin than the one that is printed, from a separate search for its diffusion in the same cell. The clusters had no such search, so that is left out of the agreement on the binding's sign.", "definitions": "A cluster is heaped if an atom sits on top of others, or stands over 1.2 Å above one and clearly further from the slab, so an upright one counts. Any other is called flat, and can be tilted, puckered or even three-dimensional. Either may be a saddle. One under which a bond of the slab has parted counts apart, as reacted. Reactions, alloying and defects weren't searched for. But for their difference, the energies are of the lower of flat and heaped, and a positive binding is a gain.", "known_errors": "This method missed our own marks against measurements. In r²SCAN+rVV10, dimers' binding on metals had a median error of 47% (0.09 eV; always guessing the measured median gives 34%), too strong in 6 of 14, with the right sign in 10 of 11 changes over 0.1 eV. Lone atoms' binding, nearly all on metals, had a median error of 26% (0.53 eV; always guessing the measured median gives 15%), too strong in 21 of 26, with the right sign in 48 of 62 changes over 0.1 eV. Whether the flat cluster of six is the lower gave the observed wetting in 50 of 59 pairs, and wrongly said 'wets' in 9 and 'does not wet' in 0, while guessing that metals alone are wetted gets 50. No nitride, silica or passivated face was among these. A search of twice the effort from another seed, on 25 random pairs of this sort, ended over 0.1 eV lower for 8 of 129 structures and as much higher for 1 (by at most 1.2 eV, or 11% of that one's binding against free atoms). It found 6 forms that the first hadn't, and missed 3. With a denser mesh (and a metal one layer thicker) or a wider sheet, the binding per atom of 12 clusters of four against free atoms moved by at most 0.09 eV (2%). Heaped less flat moved by at most 0.11 eV (10% of its mean size), but for one case whose new search missed the lowest heap, by 2.0 eV.", "doubts": ["Some of these results are doubtful; see the notes after them."], "energies_eV": {"heaped less flat, for the whole cluster (positive if flat is lower)": {"PBEsol": 2.12, "r²SCAN+rVV10": 2.13, "RPBE": 1.62}, "binding per atom, against lone adatoms": {"PBEsol": 0.73, "r²SCAN+rVV10": 0.59, "RPBE": 0.6}, "binding of the last atom, against a lone adatom": {"PBEsol": 1.47, "r²SCAN+rVV10": 1.17, "RPBE": 1.2}, "energy per atom over the bulk metal": {"PBEsol": 0.88, "r²SCAN+rVV10": 0.92, "RPBE": 0.68}, "binding per atom, against free atoms": {"PBEsol": 3.2, "r²SCAN+rVV10": 3.22, "RPBE": 2.36}}, "agreement_on_the_sign": {"heaped less flat, for the whole cluster (positive if flat is lower)": "all 3 methods agree"}, "structures_in_PBEsol": {"surface_cell_ang": [[11.25, 0.0], [-4.16, 10.45]], "flat": {"shape": "a line", "raised_atoms": 0, "distances_between_neighbours_ang": [2.36], "each_atom's_nearest_in_the_slab_ang": ["O 1.90", "O 1.90"], "heights_over_the_clean_slab's_highest_atom_but_H_ang": [0.96, 0.96], "largest_move_of_a_slab_atom_but_H_ang": 0.32, "bader_charge_e": 0.72, "atoms'_Hirshfeld_moments_muB": [0.0, 0.0], "moment_of_the_cell_muB": 3.6, "work_function_eV": 5.08, "binding_within_the_cluster_lifted_off_and_frozen_eV": 2.33, "binding_of_that_frozen_cluster_to_the_slab_eV": 4.07, "distance_to_its_periodic_image_ang": 10.1, "atoms_from_its_middle_ang": ["Cu 0.66 0.98 0.00", "Cu -0.66 -0.98 0.00"], "nearest_slab_atoms_ang": ["O 1.65 2.43 -0.74", "O -1.65 -2.43 -0.74", "Ru 0.00 0.00 -2.15", "O -0.64 1.88 -2.16", "O 0.63 -1.88 -2.16", "O -1.98 -0.11 -2.16", "O 1.98 0.11 -2.16", "Ru 0.51 3.45 -2.04", "Ru 3.01 1.75 -2.04", "Ru -0.51 -3.45 -2.04", "Ru -3.01 -1.75 -2.04"]}, "heaped": {"shape": "a line", "raised_atoms": 1, "distances_between_neighbours_ang": [2.23], "each_atom's_nearest_in_the_slab_ang": ["O 3.73", "O 1.93, O 1.93"], "heights_over_the_clean_slab's_highest_atom_but_H_ang": [3.45, 1.22], "largest_move_of_a_slab_atom_but_H_ang": 0.08, "bader_charge_e": 0.54, "atoms'_Hirshfeld_moments_muB": [0.0, 0.0], "moment_of_the_cell_muB": 5.5, "work_function_eV": 4.88, "binding_within_the_cluster_lifted_off_and_frozen_eV": 2.44, "binding_of_that_frozen_cluster_to_the_slab_eV": 1.84, "distance_to_its_periodic_image_ang": 11.3, "atoms_from_its_middle_ang": ["Cu 0.01 0.02 1.12", "Cu -0.01 -0.02 -1.12"], "nearest_slab_atoms_ang": ["O 1.25 -0.88 -2.29", "O -1.28 0.83 -2.29", "Ru -0.02 -0.03 -3.50", "O 1.08 1.59 -3.52", "O -1.12 -1.65 -3.52"]}}, "lone_adatom": {"binding_against_the_free_atom_eV": {"PBEsol": 2.47, "r²SCAN+rVV10": 2.63, "RPBE": 1.76}, "in_PBEsol": {"each_atom's_nearest_in_the_slab_ang": ["O 1.84"], "heights_over_the_clean_slab's_highest_atom_but_H_ang": [0.92], "largest_move_of_a_slab_atom_but_H_ang": 0.25, "bader_charge_e": 0.5, "atoms'_Hirshfeld_moments_muB": [0.0], "moment_of_the_cell_muB": 4.5, "work_function_eV": 4.99}}, "free_atom's_unpaired_electrons": {"PBEsol": 1.0, "r²SCAN+rVV10": 1.0, "RPBE": 1.0}, "bulk_metal_cohesive_energy_eV": {"PBEsol": 4.08, "r²SCAN+rVV10": 4.14, "RPBE": 3.04}, "clean_slab_in_PBEsol": {"work_function_eV": 5.39}, "notes_on_the_results": {"doubts": ["The clean slab is magnetic in PBEsol, r²SCAN+rVV10 and RPBE, which may be an artefact, and the energies there include whatever of that magnetism the metal quenches."]}, "run_times": ["relaxations with a learned potential, and not DFT, 6 runs (109 to 110 atoms): 1 to 11 s each on one shared H100.", "search for a cluster's structures on the learned potential PET-MAD-S v1.6.0, 2 runs (109 to 110 atoms): 298 to 847 s each on 8 vCPUs (AMD EPYC).", "search for a cluster's structures on the learned potential PET-OMat-S v1.0.0, 2 runs (109 to 110 atoms): 290 to 529 s each on 8 vCPUs (AMD EPYC).", "PBEsol points of a first look at a cluster, in the DFT code, 9 runs (109 to 110 atoms): 105 to 392 s each on 16 vCPUs (AMD EPYC, Intel Xeon).", "PBEsol points of a first look at a cluster (first steps chosen on PET-MAD-S v1.6.0, corrected to them), in the DFT code, 4 runs (109 to 110 atoms): 147 to 280 s each on 16 vCPUs (AMD EPYC, Intel Xeon).", "PBEsol points of a first look at a cluster (first steps chosen on PET-OMat-S v1.0.0, corrected to them), in the DFT code, 6 runs (109 to 110 atoms): 113 to 383 s each on 16 vCPUs (AMD EPYC, Intel Xeon).", "PBEsol points that relax a cluster (first steps chosen on PET-OMat-S v1.0.0, corrected to them), in the DFT code, 3 runs (110 atoms): 160 to 401 s each on 16 vCPUs (AMD EPYC).", "PBEsol points that relax a cluster, with the search for lower states (first steps chosen on PET-OMat-S v1.0.0, corrected to them), in the DFT code, 2 runs (110 atoms): 337 to 474 s each on 32 vCPUs (AMD EPYC).", "r²SCAN+rVV10 points that relax a cluster, with the search for lower states (first steps chosen on PET-OMat-S v1.0.0, corrected to them), in the DFT code, 2 runs (110 atoms): 454 to 827 s each on 32 vCPUs (AMD EPYC, Intel Xeon).", "RPBE points that relax a cluster, with the search for lower states (first steps chosen on PET-OMat-S v1.0.0, corrected to them), in the DFT code, 2 runs (110 atoms): 450 to 667 s each on 32 vCPUs (AMD EPYC).", "PBEsol single points of a cluster lifted off its slab, with the search for lower states, in the DFT code, 2 runs (2 atoms): 13 to 17 s each on 8 vCPUs (Intel Xeon).", "r²SCAN+rVV10 relaxation of a clean slab (108 atoms): 725 s on 16 vCPUs (AMD EPYC).", "PBEsol relaxation of a clean slab, 2 runs (108 atoms): 105 to 591 s each on 16 vCPUs (AMD EPYC).", "test of whether clusters break a slab's bonds, on the learned potential PET-MAD-S v1.6.0 (112 atoms): 336 s on 4 vCPUs (Intel Xeon).", "test of whether clusters break a slab's bonds, on the learned potential PET-OMat-S v1.0.0 (112 atoms): 204 s on 4 vCPUs (Intel Xeon).", "drawing of a cluster's random starts, 14 runs (109 to 114 atoms): 2 to 3 s each on 4 vCPUs (AMD EPYC).", "PBEsol points that relax a cluster (first steps chosen on PET-MAD-S v1.6.0, corrected to them), in the DFT code, 2 runs (109 atoms): 350 to 618 s each on 16 vCPUs (AMD EPYC).", "PBEsol points that relax a cluster, in the DFT code (109 atoms): 229 s on 16 vCPUs (AMD EPYC).", "PBEsol points that relax a cluster, with the search for lower states, in the DFT code (109 atoms): 593 s on 32 vCPUs (Intel Xeon).", "r²SCAN+rVV10 points that relax a cluster, with the search for lower states, in the DFT code (109 atoms): 720 s on 32 vCPUs (AMD EPYC).", "RPBE relaxation of a clean slab, 2 runs (108 atoms): 111 to 871 s each on 16 vCPUs (AMD EPYC, Intel Xeon).", "RPBE points that relax a cluster, with the search for lower states, in the DFT code (109 atoms): 1,331 s on 32 vCPUs (Intel Xeon).", "PBEsol single point of a clean slab, with the search for lower states, in the DFT code (108 atoms): 368 s on 16 vCPUs (AMD EPYC).", "PBEsol states of a free atom in the DFT code (1 atoms): 11 s on 8 vCPUs (AMD EPYC).", "PBEsol relaxation of a bulk metal in the DFT code (1 atoms): 8 s on 8 vCPUs (AMD EPYC).", "r²SCAN+rVV10 single point of a clean slab, with the search for lower states, in the DFT code (108 atoms): 645 s on 16 vCPUs (AMD EPYC).", "r²SCAN+rVV10 states of a free atom in the DFT code (1 atoms): 40 s on 8 vCPUs (AMD EPYC).", "r²SCAN+rVV10 relaxation of a bulk metal in the DFT code (1 atoms): 10 s on 8 vCPUs (AMD EPYC).", "RPBE single point of a clean slab, with the search for lower states, in the DFT code (108 atoms): 355 s on 16 vCPUs (AMD EPYC).", "RPBE states of a free atom in the DFT code (1 atoms): 12 s on 8 vCPUs (AMD EPYC).", "RPBE relaxation of a bulk metal in the DFT code (1 atoms): 8 s on 8 vCPUs (AMD EPYC)."]}